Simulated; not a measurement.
{"formula": "Ca4Rh9Ga5", "space_group": "R-3m", "property": "orbital make-up of the electronic states", "method": {"name": "r²SCAN, with Löwdin's projections of the states", "program": "our DFT code", "known_error": "In our tests on 61 crystals, our DFT code and VASP agreed within 0.05 eV on a centre and 1 point on a share nine times in ten, but another choice of orbitals often changes a share by 10 to 60% of itself, and typically moves a centre by 0.1 eV, or by 0.3 for an early metal's d and 0.7 for a metal's p."}, "notes": ["Our DFT code projects the states on free atoms' orbitals, made orthogonal by Löwdin's method, and our own script averages over energy, so counts and shares are approximate.", "A shell's centre is the mean energy of the middle 80% of its filled states, over all its element's atoms, and its marks are the means around their 10% and 90% points. Its count includes its share of the bonds, so a formally empty shell has one too.", "Energies are from the Fermi level, and states are counted down to −12 eV, or −17 for Ga 4s and Ga 4p. A shell may have gaps between its marks, so its centre is a mean and needn't be a level. Weight in a distant band can pull a mark far out, and the centre too.", "Densities of states are of both spins, and are converged to about 5%, except beside narrow peaks and in dips. Those at the Fermi level are averaged over about 0.1 eV, so beside a steep edge they take in its tail.", "The rest of the states lies in shells that aren't named, such as most elements' outer s, or in no orbital, as between the atoms. Most metals' empty p shells aren't projected on, so their neighbours' counts and shares take in part of that weight.", "The empty d shell of Ca is projected on for the shares, and not for the counts.", "The d shell of Ca is wide enough to take in part of the neighbours' states, so its weight at the Fermi level can be too high."], "structure": {"cell": {"a": 5.555, "c": 34.845}, "sites": [["Ca", "6c", 0, 0, 0.3535], ["Ca", "6c", 0, 0, 0.4502], ["Rh", "9d", 0.5, 0, 0.5], ["Rh", "18h", 0.165, 0.835, 0.7234], ["Ga", "3a", 0, 0, 0], ["Ga", "6c", 0, 0, 0.1108], ["Ga", "6c", 0, 0, 0.2219]], "relaxed_in": "r²SCAN", "starting_structure": "a guess, made by putting other elements into another crystal's structure, and relaxing or resizing it with learned potentials"}, "values": {"filled_shells": {"Rh 4d": {"electrons_per_atom": 8.5, "centre_eV": -2.11, "lower_mark_eV": -4.0, "upper_mark_eV": -0.6}, "Ga 4s": {"electrons_per_atom": 1.2, "centre_eV": -6.85, "lower_mark_eV": -8.4, "upper_mark_eV": -2.3}, "Ga 4p": {"electrons_per_atom": 2.2, "centre_eV": -3.19, "lower_mark_eV": -5.5, "upper_mark_eV": -0.9}}, "states_at_the_fermi_level_per_eV_per_atom": 0.54, "mean_states_per_eV_per_atom_in_ranges_from_the_fermi_level": {"−1.5 to 0 eV": 1.15, "−0.3 to 0 eV": 0.54, "0 to 0.3 eV": 0.5, "0 to 1.5 eV": 0.38}, "shares_at_the_fermi_level_percent": {"Rh 4d": 62, "Ga 4p": 16, "Ca 3d": 8, "Ga 4s": 3, "the rest": 10}, "states_at_the_fermi_level_per_eV_per_atom_of_its_element": {"Ca 3d": 0.2, "Rh 4d": 0.67, "Ga 4s": 0.067, "Ga 4p": 0.31}}, "ground_state": {"method": "r²SCAN", "program": "our DFT code", "energy_above_hull_meV_per_atom": 0, "magnetic_order": "none"}, "notes_on_the_results": {"notes": ["Within 1.5 eV of the Fermi level the density of states, per eV and atom and averaged over about 0.1 eV, is highest (1.67) at −0.70 eV. Within 1.5 eV of the Fermi level it is lowest (0.28) at +1.45 eV."]}, "run_times": {"this_property": ["Our DFT code, r²SCAN single point with density of states, 2 runs (18 atoms, 8×8×8 k-mesh, 14×14×14 k-mesh for the density of states): 62 to 77 s each on 16 vCPUs (AMD EPYC).", "Of these, the runs added for the analysis of the shells (methods run: r²SCAN) used 17 vCPU-minutes.", "Of these, the runs added for the analysis of the Fermi level (methods run: r²SCAN) used 21 vCPU-minutes.", "A calculation may also rest on runs that weren't added for it."]}}